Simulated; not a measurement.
{"reaction": "Ti(N(CH3)2)2Cl2 + HI → Ti(N(CH3)2)Cl2I + HN(CH3)2", "what": "Protolysis in the gas: the I of HI takes the place of N(CH3)2 on Ti, and that leaves with its H.", "about": "One reaction of two uncharged molecules in the gas. The first is a precursor for atomic layer or chemical vapour deposition, a fragment of one or the product of its earlier exchanges, and the other a co-reactant, etchant, by-product or radical that it may meet. Such reactions run where doses overlap, and are only analogues of those on a surface. The reaction was listed by rule, so the same pair may react faster in another way, and its molecules may never have been made. Each is taken as a monomer, though some, such as BH3 and many of Al's, dimerise. Formulas show which atoms are joined, and no multiple bonds.", "method": {"program": "PySCF 2.15.1, in Gaussian basis sets with density fitting. Elements beyond Kr have scalar-relativistic core potentials, and lighter ones no relativity.", "search": "The learned potential OrbMol-v2 searched each molecule's shapes, conformers and spins. It sought the path from random guesses with the bonds half made, and by drawing the free molecules together, and followed each saddle down on both sides. Isomers of one complex are taken to interconvert freely.", "structures": "The lowest few forms of each molecule and the lowest path's saddles were relaxed in ωB97X-D3(BJ), in def2-TZVP with def2-SVP on C and H. So were that path's intermediates, and the reactants' complex and the deepest one where the potential binds them by over 34 kJ/mol, in one whole spin. That functional also gave the harmonic vibrations (by finite differences), the dipoles, the Mayer bond orders and the Hirshfeld charges, whose free atoms are spherical, spin-restricted Hartree–Fock ones.", "energies": "Single points on those structures in def2-TZVPD, with no counterpoise correction. ωB97M-V is the main method, and each molecule has the spin that is lowest in it. Open shells are unrestricted, and so is a singlet saddle, pair's complex or molecule with a partly filled d shell, where ωB97X-D3(BJ) finds that lower. Those states were tested for stability only in that functional, from which the others start. The d⁰ molecules of Cr, Ru and Os were tested too, unless a doubt says otherwise, but are taken as open shells only where all four functionals prefer that by 8 kJ/mol or more, since exact exchange favours it. Other singlet molecules are restricted and untested. r²SCAN has no exact exchange, and usually puts barriers too low. Spin–orbit coupling is left out, but for the levels of free O, OH and halogen atoms, which are from separate first-order PBE0 runs in our DFT code.", "CCSD(T)": "On restricted Hartree–Fock orbitals with a frozen core, in def2-TZVPP, plus MP2's change on going to def2-QZVPP. It isn't extrapolated to a complete basis. Transition metals' outer s and p shells, and the d shells of Ga to Br and In to I, are correlated in these valence bases with no counterpoise correction, which overbinds their saddles and complexes (by up to 26 kJ/mol, or 39%, in a few tests in MP2).", "thermal_terms": "Ideal gases at 1 bar, of rigid rotors with unscaled harmonic vibrations, each in one conformer. The entropy of modes under about 100 cm⁻¹ is damped by Grimme's formula. All the methods share these terms.", "rates": "Transition-state theory from the free reactants over each saddle, with Eckart's tunnelling. That is in series with their meeting, as hard spheres 5 Å across, and with the products' parting, by detailed balance with such a meeting (or for a single product, with its falling apart at kT/h). They're forward rates, in the limit of high pressure, with any complex in a steady state. An error of 10 kJ/mol changes one eightfold at 300 °C. The shared entropies' error can be tenfold too, and isn't in the spread."}, "known_errors": ["Against measurements on small molecules, ωB97M-V missed three of our five marks. Its reaction enthalpies are off by 7 kJ/mol on average (8%) in 27 cases with no transition metal, which passed, and by 20 (24%) in 14 with one, which missed. Its 16 rates of abstraction are off threefold on average, which passed. Its 12 other rates are off twentyfold, and their changes between like cases by 106%, which missed. The worst are its only two of transition metals: Ti(NMe2)4 with NH3 is ten million times too slow, for no known reason, and Fe(CO)4 with H2, which changes spin, 20,000 times too fast. Its 20 activation energies are off by 7 kJ/mol (42%), which missed. In that order CCSD(T), which lacks that Ti case, is off by 6%, 16%, elevenfold, eightfold and 21%. Four more cases have no calculated rate. Nearly all the rates are of silanes and germanes, and none is of Mo, W, Ru, Rh or Ir, nor of an exchange between centres, a silylation, an addition to an oxo or a transfer of O.", "In 47 random cases with a rate, most of them small, a separate search from other random starts gave one over ten times higher in 1 (2%), by 300,000 times, and over ten times lower in 2.", "DFT refines only the potential's lowest saddle for a stage, unless that fails. "], "molecules": {"Ti(N(CH3)2)2Cl2": {"spin": "singlet", "reacting_bonds": ["Ti–N 1.84 Å, order 1.15"], "dipole_D": 4.69, "symmetry_number": 1}, "HI": {"spin": "singlet", "reacting_bonds": ["H–I 1.61 Å, order 0.99"], "dipole_D": 0.51, "symmetry_number": 1}, "Ti(N(CH3)2)Cl2I": {"spin": "singlet", "reacting_bonds": ["Ti–I 2.55 Å, order 1.14"], "dipole_D": 4.38, "symmetry_number": 1}, "HN(CH3)2": {"spin": "singlet", "reacting_bonds": ["H–N 1.01 Å, order 0.98"], "dipole_D": 1.07, "symmetry_number": 1}}, "reaction_enthalpy_at_298_K_kJ_mol": {"ωB97M-V": -35.6, "PW6B95-D3(BJ)": -44.2, "PBE0-D3(BJ)": -43.6, "r²SCAN-D4": -40.7, "CCSD(T)": -38.4, "range": "8.6 kJ/mol, 21% of their mean size", "signs": "agree"}, "of_which_zero_point_kJ_mol": 15.6, "reaction_entropy_at_298_K_J_mol_K": 23.8, "ωB97M-V_reaction_free_energy_at_1_bar_kJ_mol": {"100 °C": -44.6, "200 °C": -46.9, "300 °C": -49.0, "400 °C": -51.0}, "paths": [{"whole_spin": "singlet", "tries": 240, "path": "The lowest found. A lower one may exist.", "stages": [{"imaginary_mode_cm-1": "387i", "enthalpy_over_the_free_reactants_at_298_K_kJ_mol": {"ωB97M-V": -10.5, "PW6B95-D3(BJ)": -12.5, "PBE0-D3(BJ)": -26.4, "r²SCAN-D4": -28.1, "range": "17.6 kJ/mol, 91% of their mean size", "signs": "agree"}, "of_which_zero_point_kJ_mol": 2.5, "entropy_at_298_K_J_mol_K": -146.0, "parting": ["Ti–N 1.91 Å, order 0.90", "H–I 1.74 Å, order 0.79"], "forming": ["Ti–I 4.23 Å, order 0.07", "H–N 1.54 Å, order 0.17"], "charge_on_the_first_reactants_atoms_e": 0.18, "structure_Å": "Ti 0.00 0.00 0.00; C 2.16 0.16 -1.99; H 2.59 -0.75 -2.44; H 2.94 0.94 -1.98; H 1.33 0.50 -2.62; N 1.70 -0.12 -0.64; C 2.74 -0.59 0.27; H 3.52 0.18 0.40; H 2.32 -0.81 1.26; H 3.20 -1.51 -0.11; C -0.27 -2.74 -1.18; H -0.82 -2.54 -2.11; H 0.81 -2.68 -1.37; H -0.50 -3.77 -0.85; N -0.65 -1.79 -0.14; C -2.06 -1.89 0.26; H -2.32 -1.07 0.95; H -2.24 -2.84 0.79; H -2.72 -1.83 -0.63; Cl -1.25 1.19 -1.38; Cl -0.10 0.63 2.12; I 0.76 -3.50 2.25; H 0.06 -2.46 1.05"}], "lowest_complexes_found": [{"what": "the products' complex", "enthalpy_over_the_free_reactants_at_298_K_kJ_mol": {"ωB97M-V": -110.5, "PW6B95-D3(BJ)": -115.7, "PBE0-D3(BJ)": -114.8, "r²SCAN-D4": -107.2, "range": "8.5 kJ/mol, 8% of their mean size", "signs": "agree"}, "entropy_at_298_K_J_mol_K": -162.3, "parting": ["Ti–N 2.35 Å, order 0.35", "H–I 3.04 Å, order 0.00"], "forming": ["Ti–I 2.62 Å, order 1.01", "H–N 1.02 Å, order 0.94"], "charge_on_the_first_reactants_atoms_e": 0.05}]}], "rates": {"°C": [100, 200, 300, 400], "log10_rate_constant_cm3_per_molecule_and_s": {"ωB97M-V": [-12.6, -12.8, -12.9, -13.0], "PW6B95-D3(BJ)": [-12.4, -12.6, -12.7, -12.8], "PBE0-D3(BJ)": [-10.5, -11.1, -11.5, -11.8], "r²SCAN-D4": [-10.3, -10.9, -11.3, -11.6], "range": [2.3, 1.9, 1.6, 1.4]}, "ωB97M-V_log10_chance_per_collision": [-3.0, -3.3, -3.4, -3.5], "ωB97M-V_limited_at_300_°C_by": "a saddle", "ωB97M-V_tunnelling_factor_at_the_highest_saddle": [1.0, 1.0, 1.0, 1.0]}, "doubts": ["Some of these results are doubtful; see the notes after them."], "notes_on_the_results": {"doubts": ["Its highest saddle lies below the free reactants in electronic energy, where transition-state theory overstates the rate. No barrier was sought on the way into the complex before it."]}, "run_times": ["search over shapes, conformers and spins, with the learned potential OrbMol-v2, 4 runs (2 to 21 atoms): 7 to 84 s each on 4 vCPUs (AMD EPYC, Intel Xeon).", "ωB97X-D3(BJ) relaxations and vibrations, and single points in four functionals, in PySCF, 2 runs (13 to 21 atoms): 985 to 2,539 s each on 8 vCPUs (AMD EPYC).", "ωB97X-D3(BJ) relaxations and vibrations, and single points in four functionals, in PySCF, 2 runs (2 to 10 atoms): 11 to 95 s each on 4 vCPUs (AMD EPYC).", "search for a reaction's path, with the learned potential OrbMol-v2, 2 runs (23 atoms): 966 to 1,020 s each on 16 vCPUs (AMD EPYC).", "ωB97X-D3(BJ) saddle search and vibrations, and single points in four functionals, in PySCF (23 atoms): 2,053 s on 16 vCPUs (AMD EPYC).", "ωB97X-D3(BJ) relaxation of a complex, its vibrations, and single points in four functionals, in PySCF (23 atoms): 2,630 s on 16 vCPUs (AMD EPYC).", "CCSD(T) in a triple-zeta basis, and MP2 in that and a quadruple-zeta one, in PySCF, 2 runs (13 to 21 atoms): 1,822 to 10,412 s each on 32 vCPUs (AMD EPYC).", "CCSD(T) in a triple-zeta basis, and MP2 in that and a quadruple-zeta one, in PySCF, 2 runs (2 to 10 atoms): 5 to 91 s each on 4 vCPUs (AMD EPYC)."]}